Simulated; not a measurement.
{"property": "how strain changes a point defect's energies", "host": "orthorhombic Si2N2O", "formula": "Si2N2O", "defect": "F on a site of O", "symbol": "F_O", "method": "Plane-wave PAW DFT, in a supercell of 160 sites with one k-point away from Γ, Gaussian smearing of 0.01 eV and no symmetry, at 0 K and without vibrations, dispersion or spin–orbit coupling. Each charge starts from its own lowest site, structure and spin, which a search of many sites, rebonded shapes and random moves had found in r²SCAN and HSE06, without strain and with an older build. HSE06 relaxed the atoms to 0.005 eV/Å without strain, and to 0.01 at each strain of the series. DD-r²SCAN and r²SCAN each moved the atoms again, without strain. Each method has its own lattice and elastic constants, and its cutoff's middle is 510 eV in HSE06, 570 eV in DD-r²SCAN and 570 eV in r²SCAN. DD-r²SCAN is a dielectric-dependent global hybrid on r²SCAN, whose 31.1% of exact exchange is the inverse of r²SCAN's optical permittivity. Each relaxed cell was searched for lower electronic states. A strained one starts from the unstrained structure and magnetic order, so another form may come lower under strain. Dipoles come from the stress less the perfect supercell's, averaged over the defect's own symmetry. Charged formation energies have Kumagai and Oba's correction, with r²SCAN's static permittivity and its slope in the strain. Their dipoles take the band edge's own slope, in place of the program's estimated offset.", "known_error": "Against measurements, and as a share of their mean size, HSE06 missed the volumes of 12 dopants in Si, Ge, GaAs and diamond by 20% on average, the pressure shifts of 16 levels in Si, Ge, GaAs and InP by 19%, and the traceless dipoles of 6 defects in Si and diamond by 26%, with every clear sign right. Most of those levels' shifts are largely the band's own. No other host was checked, and so no oxide or nitride.", "definitions": "Strain and stress are positive in tension. The conventional cell's a lies along x and its b in the plane of x and y, and tensors are listed as xx, yy, zz, yz, xz and xy. The elastic dipole is minus the formation energy's slope in the strain, with the atoms' chemical potentials fixed. The relaxation volume is that energy's slope in the pressure, where 1 Å³ is 6.24 meV/GPa. It's the crystal's change of volume at a fixed number of sites. An atom's listed neighbours are only its nearest, and may leave out bonds that are over about a tenth longer. A charged defect's values depend on where its electrons go, and have the Fermi level tied to the valence band's top unless they name the conduction band. Where a strain splits either edge, dipoles and slopes take its mean, while the series takes the highest valence state and the lowest conduction one. Under biaxial strain the crystal is a film on the named plane with a free face, and under uniaxial stress a bar along the named direction with free sides, both by linear elasticity. The values hold only for the printed form and its copies under the host's symmetry. Any form on an unlike site or along an unlike bond wasn't strained, though it can lie close in energy and have slopes of the other sign.", "notes": [], "host_crystal": {"space_group": "Cmc2_1", "a_b_c_Å": {"HSE06": [8.887, 5.506, 4.857], "DD-r²SCAN": [8.832, 5.474, 4.829], "r²SCAN": [8.885, 5.501, 4.856]}, "volume_per_atom_Å3": {"HSE06": 11.88, "DD-r²SCAN": 11.67, "r²SCAN": 11.87}, "bulk_modulus_GPa": {"HSE06": 143, "DD-r²SCAN": 147, "r²SCAN": 134}, "elastic_constants_in_HSE06_GPa": {"C11": 337, "C12": 91, "C13": 59, "C22": 260, "C23": 39, "C33": 337, "C44": 143, "C55": 64, "C66": 80}, "band_gap_eV": {"HSE06": 6.59, "DD-r²SCAN": 8.2, "r²SCAN": 5.63}, "gap_under_pressure_meV_per_GPa": {"HSE06": 57.8, "DD-r²SCAN": 63.2, "r²SCAN": 66.4}, "dipole_to_add_per_unit_charge_for_the_conduction_band_in_HSE06_eV": [11.1, 5.8, 9.1, 0.0, 0.0, 0.0]}, "states": [{"charge": 1, "net_spin_μB": 0, "structure_in_HSE06": {"point_group_within_0.1_Å": "m", "in_words": "One F has 2 Si at 1.79 Å, and lies on a site of O, which in the perfect crystal has 2 neighbours at a mean 1.62 Å.", "nearest_atoms_Å": ["F 0.00 0.00 0.00", "Si 1.75 0.31 0.22", "Si -1.75 0.31 0.22"]}, "Bader_charges_and_volumes_in_HSE06": "F -0.93 e and 14.5 Å³; the perfect host's N -2.39 e and 17.4 Å³; the perfect host's O -1.69 e and 17.7 Å³; the perfect host's Si +3.24 e and 3.0 Å³", "elastic_dipole_eV": {"HSE06": [-4.5, 1.4, -0.4, -0.1, 0.0, 0.0], "DD-r²SCAN": [-5.5, 1.2, -0.5, -0.2, 0.0, 0.0], "r²SCAN": [-4.9, 0.9, -0.6, -0.2, 0.0, 0.0]}, "relaxation_volume_Å3": {"HSE06": -0.8, "DD-r²SCAN": -1.2, "r²SCAN": -1.3}, "relaxation_volume_with_the_Fermi_level_at_the_conduction_band_Å3": {"HSE06": 8.5, "DD-r²SCAN": 8.9, "r²SCAN": 9.3}, "slopes_of_the_formation_energy": {"meV_per_%_of_biaxial_strain": {"(0 0 1)": {"HSE06": 29, "DD-r²SCAN": 42, "r²SCAN": 38}}, "meV_per_%_of_strain_under_uniaxial_stress": {"[1 0 0]": {"HSE06": 49, "DD-r²SCAN": 58, "r²SCAN": 51}}}}, {"charge": -1, "net_spin_μB": 0, "structure_in_HSE06": {"point_group_within_0.1_Å": "1", "in_words": "One F lies between the sites, with 1 Si at 1.75 Å. A site of O, which in the perfect crystal has 2 neighbours at a mean 1.62 Å, is empty, with 1 Si at 1.20 Å and 1 Si at 1.37 Å from its middle. The host's other largest moves are Si by 0.46 Å.", "nearest_atoms_Å": ["F -0.16 0.67 0.39", "Si -1.00 -0.79 -0.08", "Si 1.47 -1.04 -0.17"]}, "Bader_charges_and_volumes_in_HSE06": "F -0.91 e and 13.7 Å³", "elastic_dipole_eV": {"HSE06": [-9.1, -3.1, 0.9, 1.0, -0.3, -3.2], "DD-r²SCAN": [-9.2, -2.9, 1.2, 1.1, -0.3, -3.4], "r²SCAN": [-8.2, -1.6, 1.9, 1.2, -0.2, -3.2]}, "relaxation_volume_Å3": {"HSE06": -3.7, "DD-r²SCAN": -3.5, "r²SCAN": -2.7}, "relaxation_volume_with_the_Fermi_level_at_the_conduction_band_Å3": {"HSE06": -13.0, "DD-r²SCAN": -13.6, "r²SCAN": -13.3}, "slopes_of_the_formation_energy": {"meV_per_%_of_biaxial_strain": {"(0 0 1)": {"HSE06": 124, "DD-r²SCAN": 125, "r²SCAN": 103}}, "meV_per_%_of_strain_under_uniaxial_stress": {"[1 0 0]": {"HSE06": 82, "DD-r²SCAN": 85, "r²SCAN": 79}}}}], "levels": [{"transition": "(+1/-1)", "above_the_valence_band_eV": {"HSE06": 3.87, "DD-r²SCAN": 4.85, "r²SCAN": 3.18}, "growth_of_its_distance_from_the_valence_band_meV_per_GPa": {"HSE06": -9, "DD-r²SCAN": -7, "r²SCAN": -4}, "growth_of_its_distance_from_the_conduction_band_meV_per_GPa": {"HSE06": 67, "DD-r²SCAN": 70, "r²SCAN": 71}}], "agreement_of_the_methods": "Each of the defect's volumes and slopes has 3 methods. Of the 10 that aren't close to zero, they agree on every sign, and their range is a median 17% of the largest size. They agree on the order of the charges' volumes.", "series_in_HSE06": {"hydrostatic_pressure": {"volume_change_%": [-1.5, 0.0, 1.5], "pressure_GPa": [2.08, 0.0, -2.21], "band_gap_eV": [6.716, 6.587, 6.467], "charge_+1": {"change_in_formation_energy_meV": [-16, 0, 3], "the_same_at_the_conduction_band_meV": [113, 0, -117], "mean_distance_from_F_to_its_2_nearest_Si_Å": [1.777, 1.786, 1.797]}, "charge_-1": {"change_in_formation_energy_meV": [-40, 0, 58], "mean_distance_from_F_to_its_1_nearest_Si_Å": [1.75, 1.747, 1.743]}, "(+1/-1)_above_the_valence_band_eV": [3.862, 3.874, 3.901]}, "biaxial_strain_on_(0 0 1)": {"strain_%": [-2.0, -1.0, 0.0, 1.0, 2.0], "stress_GPa": [-6.86, -3.59, 0.0, 3.87, 7.85], "volume_change_per_unit_strain": 1.71, "band_gap_eV": [6.892, 6.735, 6.587, 6.447, 6.306], "rise_of_the_valence_top_beyond_its_mean_slope_meV": [-27, -7, 0, -6, -22], "charge_+1": {"change_in_formation_energy_meV": [-116, -44, 0, 13, 1], "the_same_at_the_conduction_band_meV": [189, 104, 0, -127, -280], "mean_distance_from_F_to_its_2_nearest_Si_Å": [1.758, 1.77, 1.786, 1.805, 1.826]}, "charge_-1": {"change_in_formation_energy_meV": [-183, -111, 0, 130, 256], "mean_distance_from_F_to_its_1_nearest_Si_Å": [1.758, 1.754, 1.747, 1.738, 1.726]}, "(+1/-1)_above_the_valence_band_eV": [3.84, 3.841, 3.874, 3.933, 4.002]}, "uniaxial_stress_along_[1 0 0]": {"strain_%": [-1.0, 0.0, 1.0], "stress_GPa": [-2.97, 0.0, 3.0], "volume_change_per_unit_strain": 0.53, "band_gap_eV": [6.659, 6.587, 6.501], "charge_+1": {"change_in_formation_energy_meV": [-51, 0, 46], "the_same_at_the_conduction_band_meV": [21, 0, -40], "mean_distance_from_F_to_its_2_nearest_Si_Å": [1.775, 1.786, 1.798]}, "charge_-1": {"change_in_formation_energy_meV": [-86, 0, 77], "mean_distance_from_F_to_its_1_nearest_Si_Å": [1.756, 1.747, 1.738]}, "(+1/-1)_above_the_valence_band_eV": [3.856, 3.874, 3.89]}}, "run_times": ["HSE06 relaxation and search for lower states of the perfect supercell, in the DFT code (160 atoms): 24 s on one H200.", "HSE06 relaxation and search for lower states, in the DFT code, 2 runs (160 atoms): 23 to 30 s each on one H200.", "HSE06 relaxations and searches for lower states under strain of the perfect supercell, in the DFT code, 3 runs (160 atoms): 44 to 80 s each on one H200.", "HSE06 relaxations and searches for lower states under strain, in the DFT code, 2 runs (160 atoms): 141 to 144 s each on one H200.", "DD-r²SCAN relaxation and search for lower states of the perfect supercell, in the DFT code (160 atoms): 47 s on one H200.", "DD-r²SCAN relaxation and search for lower states, in the DFT code, 2 runs (160 atoms): 38 to 41 s each on one H200.", "r²SCAN relaxation and search for lower states of the perfect supercell, in the DFT code (160 atoms): 101 s on 8 vCPUs (AMD EPYC).", "r²SCAN relaxation and search for lower states, in the DFT code, 2 runs (160 atoms): 134 to 139 s each on 8 vCPUs (AMD EPYC)."]}